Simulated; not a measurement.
{"reaction": "Ti(CH3)Cl3 + SiH2Cl2 → TiCl4 + SiH2ClCH3", "what": "Exchange of ligands in the gas: CH3 on Ti changes places with Cl on the Si of SiH2Cl2.", "about": "One reaction of two uncharged molecules in the gas. The first is a precursor for atomic layer or chemical vapour deposition, a fragment of one or the product of its earlier exchanges, and the other a co-reactant, etchant, by-product or radical that it may meet. Such reactions run where doses overlap, and are only analogues of those on a surface. The reaction was listed by rule, so the same pair may react faster in another way, and its molecules may never have been made. Each is taken as a monomer, though some, such as BH3 and many of Al's, dimerise. Formulas show which atoms are joined, and no multiple bonds.", "method": {"program": "PySCF 2.15.1, in Gaussian basis sets with density fitting. Elements beyond Kr have scalar-relativistic core potentials, and lighter ones no relativity.", "search": "The learned potential OrbMol-v2 searched each molecule's shapes, conformers and spins. It sought the path from random guesses with the bonds half made, and by drawing the free molecules together, and followed each saddle down on both sides. Isomers of one complex are taken to interconvert freely.", "structures": "The lowest few forms of each molecule and the lowest path's saddles were relaxed in ωB97X-D3(BJ), in def2-TZVP with def2-SVP on C and H. So were that path's intermediates, and the reactants' complex and the deepest one where the potential binds them by over 34 kJ/mol, in one whole spin. That functional also gave the harmonic vibrations (by finite differences), the dipoles, the Mayer bond orders and the Hirshfeld charges, whose free atoms are spherical, spin-restricted Hartree–Fock ones.", "energies": "Single points on those structures in def2-TZVPD, with no counterpoise correction. ωB97M-V is the main method, and each molecule has the spin that is lowest in it. Open shells are unrestricted, and so is a singlet saddle, pair's complex or molecule with a partly filled d shell, where ωB97X-D3(BJ) finds that lower. Those states were tested for stability only in that functional, from which the others start. The d⁰ molecules of Cr, Ru and Os were tested too, unless a doubt says otherwise, but are taken as open shells only where all four functionals prefer that by 8 kJ/mol or more, since exact exchange favours it. Other singlet molecules are restricted and untested. r²SCAN has no exact exchange, and usually puts barriers too low. Spin–orbit coupling is left out, but for the levels of free O, OH and halogen atoms, which are from separate first-order PBE0 runs in our DFT code.", "CCSD(T)": "On restricted Hartree–Fock orbitals with a frozen core, in def2-TZVPP, plus MP2's change on going to def2-QZVPP. It isn't extrapolated to a complete basis. Transition metals' outer s and p shells, and the d shells of Ga to Br and In to I, are correlated in these valence bases with no counterpoise correction, which overbinds their saddles and complexes (by up to 26 kJ/mol, or 39%, in a few tests in MP2).", "thermal_terms": "Ideal gases at 1 bar, of rigid rotors with unscaled harmonic vibrations, each in one conformer. The entropy of modes under about 100 cm⁻¹ is damped by Grimme's formula. All the methods share these terms.", "rates": "Transition-state theory from the free reactants over each saddle, with Eckart's tunnelling. That is in series with their meeting, as hard spheres 5 Å across, and with the products' parting, by detailed balance with such a meeting (or for a single product, with its falling apart at kT/h). They're forward rates, in the limit of high pressure, with any complex in a steady state. An error of 10 kJ/mol changes one eightfold at 300 °C. The shared entropies' error can be tenfold too, and isn't in the spread."}, "known_errors": ["Against measurements on small molecules, ωB97M-V missed three of our five marks. Its reaction enthalpies are off by 7 kJ/mol on average (8%) in 27 cases with no transition metal, which passed, and by 20 (24%) in 14 with one, which missed. Its 16 rates of abstraction are off threefold on average, which passed. Its 12 other rates are off twentyfold, and their changes between like cases by 106%, which missed. The worst are its only two of transition metals: Ti(NMe2)4 with NH3 is ten million times too slow, for no known reason, and Fe(CO)4 with H2, which changes spin, 20,000 times too fast. Its 20 activation energies are off by 7 kJ/mol (42%), which missed. In that order CCSD(T), which lacks that Ti case, is off by 6%, 16%, elevenfold, eightfold and 21%. Four more cases have no calculated rate. Nearly all the rates are of silanes and germanes, and none is of Mo, W, Ru, Rh or Ir, nor of an exchange between centres, a silylation, an addition to an oxo or a transfer of O.", "In 47 random cases with a rate, most of them small, a separate search from other random starts gave one over ten times higher in 1 (2%), by 300,000 times, and over ten times lower in 2.", "DFT refines only the potential's lowest saddle for a stage, unless that fails. "], "molecules": {"Ti(CH3)Cl3": {"spin": "singlet", "reacting_bonds": ["Ti–C 2.01 Å, order 1.20"], "dipole_D": 1.74, "symmetry_number": 3}, "SiH2Cl2": {"spin": "singlet", "reacting_bonds": ["Si–Cl 2.04 Å, order 1.18"], "charges_e": ["Si +0.35"], "dipole_D": 1.23, "symmetry_number": 2}, "TiCl4": {"spin": "singlet", "reacting_bonds": ["Ti–Cl 2.16 Å, order 1.20"], "dipole_D": 0.0, "symmetry_number": 12}, "SiH2ClCH3": {"spin": "singlet", "reacting_bonds": ["Si–C 1.86 Å, order 1.13"], "charges_e": ["Si +0.35"], "dipole_D": 1.95, "symmetry_number": 1}}, "reaction_enthalpy_at_298_K_kJ_mol": {"ωB97M-V": -60.5, "PW6B95-D3(BJ)": -69.2, "PBE0-D3(BJ)": -70.5, "r²SCAN-D4": -77.1, "CCSD(T)": -69.6, "range": "16.6 kJ/mol, 24% of their mean size", "signs": "agree"}, "of_which_zero_point_kJ_mol": 4.0, "reaction_entropy_at_298_K_J_mol_K": -11.4, "ωB97M-V_reaction_free_energy_at_1_bar_kJ_mol": {"100 °C": -56.2, "200 °C": -54.9, "300 °C": -53.5, "400 °C": -52.0}, "paths": [{"whole_spin": "singlet", "tries": 192, "path": "The lowest found. A lower one may exist.", "stages": [{"saddle_between": "the reactants' complex and the products' complex, by descents in DFT", "imaginary_mode_cm-1": "155i", "enthalpy_over_the_free_reactants_at_298_K_kJ_mol": {"ωB97M-V": 118.9, "PW6B95-D3(BJ)": 91.2, "PBE0-D3(BJ)": 94.1, "r²SCAN-D4": 98.0, "CCSD(T)": 110.9, "range": "27.7 kJ/mol, 27% of their mean size", "signs": "agree"}, "of_which_zero_point_kJ_mol": 10.6, "entropy_at_298_K_J_mol_K": -198.7, "parting": ["Ti–C 2.34 Å, order 0.50", "Si–Cl 2.21 Å, order 0.79"], "forming": ["Ti–Cl 2.49 Å, order 0.53", "Si–C 2.07 Å, order 0.69"], "other_bonds_between_the_two": ["Ti–Si 2.63 Å, order 0.37", "Ti–H 2.00 Å, order 0.26"], "charge_on_the_first_reactants_atoms_e": -0.03, "structure_Å": "Ti 0.00 0.00 0.00; C -0.76 0.12 -2.21; H -1.28 0.88 -1.59; H -1.48 -0.66 -2.49; H -0.49 0.71 -3.10; Cl -0.79 1.87 0.79; Cl -1.59 -1.45 0.33; Cl 1.47 -0.59 1.50; Cl 1.76 1.12 -1.37; Si 1.09 -0.80 -2.25; H 0.57 -1.46 -3.46; H 0.90 -1.53 -0.93; Cl 3.08 -1.37 -2.61"}]}], "rates": {"°C": [100, 200, 300, 400], "log10_rate_constant_cm3_per_molecule_and_s": {"ωB97M-V": [-33.5, -29.8, -27.4, -25.7], "PW6B95-D3(BJ)": [-29.6, -26.7, -24.9, -23.5], "PBE0-D3(BJ)": [-30.0, -27.1, -25.1, -23.7], "r²SCAN-D4": [-30.5, -27.5, -25.5, -24.0], "CCSD(T)": [-32.3, -28.9, -26.7, -25.0], "range": [3.9, 3.1, 2.5, 2.2]}, "ωB97M-V_log10_chance_per_collision": [-23.9, -20.3, -17.9, -16.2], "ωB97M-V_limited_at_300_°C_by": "a saddle", "ωB97M-V_tunnelling_factor_at_the_highest_saddle": [1.0, 1.0, 1.0, 1.0]}, "run_times": ["search over shapes, conformers and spins, with the learned potential OrbMol-v2, 4 runs (5 to 8 atoms): 13 to 20 s each on 4 vCPUs (AMD EPYC, Intel Xeon).", "ωB97X-D3(BJ) relaxations and vibrations, and single points in four functionals, in PySCF, 2 runs (5 to 8 atoms): 186 to 237 s each on 8 vCPUs (AMD EPYC).", "ωB97X-D3(BJ) relaxations and vibrations, and single points in four functionals, in PySCF, 2 runs (5 to 8 atoms): 65 to 66 s each on 4 vCPUs (AMD EPYC).", "search for a reaction's path, with the learned potential OrbMol-v2, 2 runs (13 atoms): 152 to 368 s each on 16 vCPUs (AMD EPYC, Intel Xeon).", "ωB97X-D3(BJ) saddle search and vibrations, and single points in four functionals, in PySCF (13 atoms): 2,504 s on 16 vCPUs (AMD EPYC).", "CCSD(T) in a triple-zeta basis, and MP2 in that and a quadruple-zeta one, in PySCF (13 atoms): 4,456 s on 32 vCPUs (Intel Xeon).", "CCSD(T) in a triple-zeta basis, and MP2 in that and a quadruple-zeta one, in PySCF, 2 runs (5 to 8 atoms): 423 to 796 s each on 8 vCPUs (AMD EPYC).", "CCSD(T) in a triple-zeta basis, and MP2 in that and a quadruple-zeta one, in PySCF, 2 runs (5 to 8 atoms): 63 to 145 s each on 4 vCPUs (AMD EPYC)."]}